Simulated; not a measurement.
{"series": "Ordered monolayers: R = benzyl; bare Cu(100); 5.26 molecules per nm²", "what_changes": "the head", "about": "These values are gathered from the members' own records, and the series may have further members that aren't given here. A pair of members is compared in the methods that have both. The methods disagree on it if two put it in opposite orders, each by more than any stated margin, and it's otherwise too close to tell if one is within that margin. Signs are counted likewise. A percentage is null where the mean size is within the margin. Agreement between methods doesn't show that they're right.", "quantities": [{"quantity": "the energy of the equation, per molecule, in eV", "methods_and_checks": ["Plane-wave PAW DFT in VASP 6.6.1, at 0 K with no vibrations. rev-vdW-DF2 relaxed the structures, and r²SCAN+rVV10, optB88-vdW and BEEF-vdW are single points on those. These calculations missed our marks against measured monolayers, as their changes of work function are off by 69 to 87%, mostly too negative, and their energies are unchecked. A second, harder search of 55 random layers found a packing over 0.1 eV lower for 3 of them, by up to 0.3 eV (16%). It moved their changes of work function, which depend strongly on the packing, by about 0.14 eV (12%) on average, and by up to 1.6 eV."], "members": [{"member": "R–COOH → RCOO* + ½ H₂", "note": "This layer is overcrowded: in rev-vdW-DF2 that of 4.51 per nm², at -1.32 eV a molecule, is lower even per area.", "rev-vdW-DF2": -1.13, "r²SCAN+rVV10": -1.47, "optB88-vdW": -1.42, "BEEF-vdW": -0.55}, {"member": "R–SH → RS* + ½ H₂", "rev-vdW-DF2": -1.67, "r²SCAN+rVV10": -1.97, "optB88-vdW": -1.81, "BEEF-vdW": -1.03}], "agreement": {"margin": 0.1, "all methods": {"on_each_member's_sign": {"agree": 2, "disagree": 0}, "on_each_pair's_order": {"agree": 1, "disagree": 0}}, "r²SCAN+rVV10 against rev-vdW-DF2": {"on_each_member's_sign": {"agree": 2, "disagree": 0}, "on_each_pair's_order": {"agree": 1, "disagree": 0}, "mean_difference": -0.32, "mean_absolute_difference_as_percent_of_the_mean_size": 22.9, "mean_absolute_difference_in_changes_between_members_as_percent_of_their_mean_size": 7.4}, "optB88-vdW against rev-vdW-DF2": {"on_each_member's_sign": {"agree": 2, "disagree": 0}, "on_each_pair's_order": {"agree": 1, "disagree": 0}, "mean_difference": -0.215, "mean_absolute_difference_as_percent_of_the_mean_size": 15.4, "mean_absolute_difference_in_changes_between_members_as_percent_of_their_mean_size": 27.8}, "BEEF-vdW against rev-vdW-DF2": {"on_each_member's_sign": {"agree": 2, "disagree": 0}, "on_each_pair's_order": {"agree": 1, "disagree": 0}, "mean_difference": 0.61, "mean_absolute_difference_as_percent_of_the_mean_size": 43.6, "mean_absolute_difference_in_changes_between_members_as_percent_of_their_mean_size": 11.1}}}, {"quantity": "the change of work function, in eV", "methods_and_checks": ["Plane-wave PAW DFT in VASP 6.6.1, at 0 K with no vibrations. rev-vdW-DF2 relaxed the structures, and r²SCAN+rVV10, optB88-vdW and BEEF-vdW are single points on those. These calculations missed our marks against measured monolayers, as their changes of work function are off by 69 to 87%, mostly too negative, and their energies are unchecked. A second, harder search of 55 random layers found a packing over 0.1 eV lower for 3 of them, by up to 0.3 eV (16%). It moved their changes of work function, which depend strongly on the packing, by about 0.14 eV (12%) on average, and by up to 1.6 eV."], "members": [{"member": "R–COOH → RCOO* + ½ H₂", "note": "This layer is overcrowded: in rev-vdW-DF2 that of 4.51 per nm², at -1.32 eV a molecule, is lower even per area.", "rev-vdW-DF2": -0.61, "r²SCAN+rVV10": -0.64, "optB88-vdW": -0.58, "BEEF-vdW": -0.44}, {"member": "R–SH → RS* + ½ H₂", "rev-vdW-DF2": -1.19, "r²SCAN+rVV10": -1.21, "optB88-vdW": -1.19, "BEEF-vdW": -1.04}], "agreement": {"margin": 0.3, "all methods": {"on_each_member's_sign": {"agree": 2, "disagree": 0}, "on_each_pair's_order": {"agree": 1, "disagree": 0}}, "r²SCAN+rVV10 against rev-vdW-DF2": {"on_each_member's_sign": {"agree": 2, "disagree": 0}, "on_each_pair's_order": {"agree": 1, "disagree": 0}, "mean_difference": -0.025, "mean_absolute_difference_as_percent_of_the_mean_size": 2.8, "mean_absolute_difference_in_changes_between_members_as_percent_of_their_mean_size": 1.7}, "optB88-vdW against rev-vdW-DF2": {"on_each_member's_sign": {"agree": 2, "disagree": 0}, "on_each_pair's_order": {"agree": 1, "disagree": 0}, "mean_difference": 0.015, "mean_absolute_difference_as_percent_of_the_mean_size": 1.7, "mean_absolute_difference_in_changes_between_members_as_percent_of_their_mean_size": 5.2}, "BEEF-vdW against rev-vdW-DF2": {"on_each_member's_sign": {"agree": 2, "disagree": 0}, "on_each_pair's_order": {"agree": 1, "disagree": 0}, "mean_difference": 0.16, "mean_absolute_difference_as_percent_of_the_mean_size": 17.8, "mean_absolute_difference_in_changes_between_members_as_percent_of_their_mean_size": 3.4}}}]}